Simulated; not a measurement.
{"material": "R-3m LiPb(10-11) on C2/m As₂Te₃(201)", "family": "metals on semiconductors and insulators", "design": {"substrate": "As2Te3", "film": "LiPb", "fit": 1}, "method": "One abrupt interface between two stoichiometric slabs in vacuum, at 0 K, with the film strained to the substrate. Indices are on the axes of each space group's standard setting. Each crystal was relaxed beforehand in r²SCAN+rVV10 in VASP. The learned potential PET-MAD ranked its faces and endings, and with D3 chose the arrangement, and but for magnetic metals and some other magnets set the film's thinning and inner displacements and each slab's far face, which DFT holds as they are. r²SCAN+rVV10 in our DFT code (PAW, 480 eV, dipole correction) relaxed up to 6 Å on each side of the interface, and the same atoms of each slab alone, for up to three pairs of endings. The values are those of the pair with the highest work of separation less the cost of its two cuts, which is the potential's less what the bare slabs gain in DFT. Band edges are those of the unstrained bulk crystals in HSE06, plus any spin–orbit shift from r²SCAN in VASP, lined up by the atoms' potentials in each slab's middle, and followed to the interface along any field there.", "check_against_measurements": {"summary": "The barriers were compared with published measurements on 249 pairs, whatever face was measured and with a pair's two barriers related by its measured gap, and were 0.45 eV off for electrons and 0.53 for holes (root mean square), with the largest misses on wide gaps. Their differences between two substrates under one metal beat predicting none, though for electrons only narrowly without the gaps of over 5 eV, but those between two metals on one substrate didn't: they were 0.44 eV off against 0.38, though 70% of those measured at 0.2 eV or more had the right sign. The works were compared with those of 62 pairs, mostly from liquid drops on ceramics or glass and then raised by 28% (the median by which the solid metals' calculated surface energies exceed their liquids' measured surface tensions), and were 0.76 J/m² too high on average, most of all on nitrides, SiC and diamond, and their differences were worse than predicting none (1.04 against 0.54 J/m²). The dipole is unchecked. Where two metals' barriers were calculated to differ by 0.65 eV or more, the measured difference was typically a third of that, so a ranking of metals is the calculation's, and may not hold in real contacts. The 25 electron barriers that were calculated at 0.6 eV or less, with 1.5 eV or more for holes, were 0.5 eV too low on average. About a fifth of the library was added after this comparison: most of its magnets, ordered alloys and semimetals, every crystal of over 24 atoms, and those with Pr, Nd or a noble gas. Eleven electron barriers with those metals, seven of them Cr's, were then 0.77 eV off, or 0.43 without Cr on BN, which was 2.2 eV too low. Three more were stopped unfinished.", "properties": {"electron barrier": {"bar": "missed, with an error in a change of substrate of 0.63 eV, against a bar of 0.40 and 1.31 for predicting no change", "least_change_taken_as_resolved": "0.65 eV"}, "hole barrier": {"bar": "missed, with an error in a change of substrate of 0.80 eV, against a bar of 0.40 and 1.71 for predicting no change", "least_change_taken_as_resolved": "0.8 eV"}}, "failed": {"a barrier's change between two metals on one substrate": "an error of 0.44 eV, against a bar of 0.40 and 0.38 for predicting no change", "work of separation": "an error in a change of 1.04 J/m², against a bar of 0.45 and 0.54 for predicting no change"}}, "known_limit": "Against measurements of liquid metals on crystals with a gap, this method's works of separation did worse than predicting no change. They are those of ideal, clean faces, and can be many times the measured ones, above all on diamond, SiC and nitrides. Our DFT code often warns that a k-mesh, which is shifted off Γ, lacks the crystal's symmetry. For 107 bulk crystals with that warning, the HSE06 gaps were within 0.1 eV of VASP's. Its effect on the slabs is untested.", "warnings": ["Spin–orbit coupling may close or invert As₂Te₃'s gap, which these edges don't allow for, so they may be out by a few tenths of an eV.", "Nothing tests how far the two crystals would react in time, or whether this interface could be grown. Other faces, endings or oxygen contents can give very different values."], "caution": "Some of these results are doubtful; see the notes after them.", "substrate": {"formula": "As2Te3", "space_group": "C2/m", "lattice_lengths_A": [14.653, 4.022, 10.022], "face": "(201)", "cells_in_the_ending": 1, "outer_planes_before_relaxing": "Te, Te at 0.6 Å, AsTe at 1.3 Å, As at 1.9 Å", "on_the_relaxed_bare_face": "each element's outermost atom lies at a depth of 0.0 Å for Te and 1.4 Å for As", "hse06_gap_eV": 0.67, "r2scan_rvv10_gap_without_spin_orbit_coupling_eV": 0.57, "spin_orbit_coupling_included": true, "bare_ionisation_energy_eV": 4.99, "bare_electron_affinity_eV": 4.32}, "film": {"formula": "LiPb", "space_group": "R-3m", "lattice_lengths_A": [4.973, 4.973, 6.115], "face": "(10-11)", "cells_in_the_ending": 1, "outer_planes_before_relaxing": "Li, Pb at 1.8 Å", "on_the_relaxed_bare_face": "each element's outermost atom lies at a depth of 0.0 Å for Li and 1.5 Å for Pb", "note": "The lattice lengths are the unstrained crystal's, and the bare levels the strained film's.", "bare_work_function_eV": 2.88}, "fit": "8 cells of LiPb(10-11) on 2 of As₂Te₃(201), with [1-321] along [010], in 103.6 Å² and 144 atoms; the film is strained by +3.7% and +0.7% in the plane and −2.2% along its normal", "values": {"electron_barrier_eV": -0.09, "hole_barrier_eV": 0.76, "work_of_separation_J_per_m2": 0.82, "shortest_distance_across_A": 2.64, "interface_dipole_eV": -1.35}, "standard_errors": {"electron_barrier_eV": 0.2, "hole_barrier_eV": 0.2, "interface_dipole_eV": 0.2}, "definitions": {"electron_barrier_eV": "The substrate's conduction edge less the Fermi level.", "hole_barrier_eV": "The Fermi level less the substrate's valence edge.", "work_of_separation_J_per_m2": "The energy to part the interface into two relaxed slabs, with the film still strained.", "shortest_distance_across_A": "The shortest distance between an atom of the substrate and one of the film.", "interface_dipole_eV": "How far joining raises the film's levels against the substrate's, from where a common vacuum level puts them.", "standard_errors": "Rough allowances for tied endings, a field in a slab, charge in r²SCAN's bands or a semimetal's gap on the k-mesh. They aren't statistical, and leave out the method's own error."}, "search": ["the learned potential PET-MAD, with D3's dispersion, relaxed 32 placings of 2 pairs of endings, and has a work of separation of 1.05 J/m² for this one", "As₂Te₃ ends, before relaxing and in one cell of its face, in Te, Te at 0.6 Å, AsTe at 1.3 Å, As at 1.9 Å", "LiPb ends, before relaxing and in one cell of its face, in Li, Pb at 1.8 Å"], "other_endings": ["in the same DFT with LiPb ending in Pb, Li at 1.8 Å, which ranks 0.41 J/m² behind: electron barrier 0.09 eV, hole barrier 0.58 eV, dipole −0.26 eV and work of separation 0.41 J/m², with a bare work function of 4.15 eV for LiPb and Pb–Te nearest across (its joined cell's furthest atom, of Pb, moved 0.47 Å; less sure, for charge in r²SCAN's own bands)"], "bonding": "shortest distance across 2.64 Å (Li–Te, the film's atom first); contacts within 1.17 times their covalent radii and 0.7 Å of both atoms' shortest: Li–Te 13.5 per nm² at 2.64–3.03 Å, Li–As 1.9 per nm² at 2.82–2.88 Å, Pb–Te 1.0 per nm² at 3.28 Å", "structure": {"cell_A": [[-8.043, 0.0, 0.0], [-2.011, -12.884, 0.0], [0.0, 0.0, 48.0]], "symbols": "Te Te As Te As As Te As Te Te Te Te As Te As As Te As Te Te Te Te As Te As As Te As Te Te Te Te As Te As As Te As Te Te Te Te As Te As As Te As Te Te Te Te As Te As As Te As Te Te Te Te As Te As As Te As Te Te Te Te As Te As As Te As Te Te Pb Li Pb Li Pb Li Pb Li Pb Li Pb Li Pb Li Pb Li Pb Li Pb Li Pb Li Pb Li Pb Li Pb Li Pb Li Pb Li Pb Li Pb Li Pb Li Pb Li Pb Li Pb Li Pb Li Pb Li Pb Li Pb Li Pb Li Pb Li Pb Li Pb Li Pb Li Pb Li", "substrate_atoms": 80, "positions_from_the_learned_potential_A": [[-6.03, -12.17, 6.73], [-4.02, -8.79, 7.28], [-4.01, -1.55, 8.03], [-6.04, -5.15, 7.98], [-4.02, -11.18, 8.57], [-6.04, -8.05, 9.16], [-6.02, -1.14, 9.77], [-4.02, -4.76, 9.77], [-6.03, -10.43, 10.46], [-4.02, -7.06, 11.05], [-6.03, -3.83, 12.37], [-4.02, -0.46, 13.02], [-6.03, -6.16, 13.61], [-4.02, -9.83, 13.76], [-4.02, -2.9, 14.29], [-4.02, -12.61, 14.86], [-4.02, -5.69, 15.4], [-6.03, -9.36, 15.55], [-6.03, -2.17, 16.14], [-6.03, -11.69, 16.79], [-4.02, -8.46, 18.05], [-6.03, -5.09, 18.7], [-4.02, -10.79, 19.29], [-4.02, -1.57, 19.44], [-6.03, -7.53, 19.97], [-4.02, -4.36, 20.55], [-6.03, -10.32, 21.08], [-6.03, -1.1, 21.23], [-4.02, -6.8, 21.82], [-6.03, -3.43, 22.47], [-4.01, -0.23, 23.67], [-4.05, -9.8, 24.4], [-4.14, -2.71, 24.47], [-6.08, -6.21, 25.02], [-4.02, -12.34, 25.55], [-6.12, -9.12, 26.14], [-5.96, -2.33, 26.77], [-4.09, -5.83, 26.78], [-6.03, -11.54, 27.58], [-3.96, -8.07, 28.15], [-2.0, -12.17, 6.73], [-8.04, -8.79, 7.28], [-8.03, -1.55, 8.03], [-2.02, -5.15, 7.98], [-8.04, -11.18, 8.57], [-2.01, -8.05, 9.16], [-2.0, -1.14, 9.77], [-8.04, -4.76, 9.77], [-2.0, -10.43, 10.46], [-8.04, -7.06, 11.05], [-2.01, -3.83, 12.37], [-8.04, -0.46, 13.02], [-2.01, -6.16, 13.61], [-8.04, -9.83, 13.76], [-8.04, -2.9, 14.29], [-8.04, -12.61, 14.86], [-8.04, -5.69, 15.4], [-2.01, -9.36, 15.55], [-2.01, -2.17, 16.14], [-2.01, -11.69, 16.79], [-8.04, -8.46, 18.05], [-2.01, -5.09, 18.7], [-8.04, -10.79, 19.29], [-8.04, -1.57, 19.44], [-2.01, -7.53, 19.97], [-8.04, -4.36, 20.55], [-2.01, -10.32, 21.08], [-2.01, -1.1, 21.23], [-8.04, -6.8, 21.82], [-2.01, -3.43, 22.47], [-8.06, -0.17, 23.71], [-8.03, -9.8, 24.36], [-8.11, -2.98, 25.32], [-2.03, -6.21, 25.12], [-8.16, -12.32, 25.42], [-2.03, -9.06, 26.26], [-2.05, -2.21, 26.92], [-8.04, -5.16, 26.51], [-2.03, -11.59, 27.5], [-8.07, -8.11, 28.22], [-1.61, -4.79, 41.27], [-0.72, -2.37, 39.58], [-1.6, -4.78, 37.99], [-0.72, -2.37, 36.26], [-1.6, -4.78, 34.54], [-0.72, -2.36, 32.78], [-1.69, -4.63, 31.12], [-0.71, -2.26, 29.39], [-4.88, -6.4, 41.27], [-3.99, -3.98, 39.58], [-4.87, -6.39, 37.99], [-3.99, -3.98, 36.26], [-4.87, -6.39, 34.54], [-3.99, -3.9, 32.9], [-4.86, -6.19, 31.08], [-4.01, -3.7, 28.52], [-8.14, -8.01, 41.27], [-7.26, -5.59, 39.58], [-8.14, -8.0, 37.99], [-7.26, -5.59, 36.26], [-8.13, -8.0, 34.54], [-7.25, -5.45, 32.86], [-7.99, -7.94, 31.42], [-7.44, -5.58, 29.2], [-3.37, -9.62, 41.27], [-2.48, -7.2, 39.58], [-3.36, -9.62, 37.99], [-2.48, -7.2, 36.26], [-3.36, -9.61, 34.54], [-2.53, -7.15, 32.8], [-3.32, -9.7, 31.25], [-2.12, -7.09, 29.73], [-6.64, -11.23, 41.27], [-5.75, -8.81, 39.58], [-6.63, -11.23, 37.99], [-5.75, -8.81, 36.26], [-6.63, -11.22, 34.54], [-5.63, -8.79, 32.85], [-6.64, -11.4, 31.31], [-5.97, -9.32, 29.45], [-9.9, -12.84, 41.27], [-9.02, -10.42, 39.58], [-9.9, -12.84, 37.99], [-9.02, -10.42, 36.26], [-9.89, -12.83, 34.54], [-9.0, -10.42, 32.92], [-9.86, -12.79, 31.24], [-8.9, -10.28, 29.64], [-3.12, -1.56, 41.27], [-4.24, -12.03, 39.58], [-3.11, -1.56, 37.99], [-4.24, -12.03, 36.26], [-3.11, -1.56, 34.54], [-4.25, -12.12, 32.87], [-3.25, -1.61, 31.01], [-4.09, -12.03, 29.42], [-6.38, -3.17, 41.27], [-5.5, -0.76, 39.58], [-6.38, -3.17, 37.99], [-5.5, -0.76, 36.26], [-6.37, -3.17, 34.54], [-5.51, -0.85, 32.88], [-6.28, -3.18, 30.99], [-5.93, -0.33, 28.81]], "relaxed_positions_A": [[-6.03, -12.17, 6.73], [-4.02, -8.79, 7.28], [-4.01, -1.55, 8.03], [-6.04, -5.15, 7.98], [-4.02, -11.18, 8.57], [-6.04, -8.05, 9.16], [-6.02, -1.14, 9.77], [-4.02, -4.76, 9.77], [-6.03, -10.43, 10.46], [-4.02, -7.06, 11.05], [-6.03, -3.83, 12.37], [-4.02, -0.46, 13.02], [-6.03, -6.16, 13.61], [-4.02, -9.83, 13.76], [-4.02, -2.9, 14.29], [-4.02, -12.61, 14.86], [-4.02, -5.69, 15.4], [-6.03, -9.36, 15.55], [-6.03, -2.17, 16.14], [-6.03, -11.69, 16.79], [-4.02, -8.46, 18.05], [-6.03, -5.09, 18.7], [-4.02, -10.79, 19.29], [-4.02, -1.57, 19.44], [-6.03, -7.53, 19.97], [-4.02, -4.36, 20.55], [-6.03, -10.32, 21.08], [-6.03, -1.1, 21.23], [-4.02, -6.8, 21.82], [-6.03, -3.43, 22.47], [-4.02, -0.26, 23.65], [-4.06, -9.79, 24.36], [-4.16, -2.67, 24.6], [-6.06, -6.2, 25.02], [-4.01, -12.3, 25.52], [-6.1, -9.11, 26.09], [-5.95, -2.26, 26.74], [-4.07, -5.83, 26.81], [-6.01, -11.56, 27.53], [-3.96, -8.1, 28.16], [-2.0, -12.17, 6.73], [-8.04, -8.79, 7.28], [-8.03, -1.55, 8.03], [-2.02, -5.15, 7.98], [-8.04, -11.18, 8.57], [-2.01, -8.05, 9.16], [-2.0, -1.14, 9.77], [-8.04, -4.76, 9.77], [-2.0, -10.43, 10.46], [-8.04, -7.06, 11.05], [-2.01, -3.83, 12.37], [-8.04, -0.46, 13.02], [-2.01, -6.16, 13.61], [-8.04, -9.83, 13.76], [-8.04, -2.9, 14.29], [-8.04, -12.61, 14.86], [-8.04, -5.69, 15.4], [-2.01, -9.36, 15.55], [-2.01, -2.17, 16.14], [-2.01, -11.69, 16.79], [-8.04, -8.46, 18.05], [-2.01, -5.09, 18.7], [-8.04, -10.79, 19.29], [-8.04, -1.57, 19.44], [-2.01, -7.53, 19.97], [-8.04, -4.36, 20.55], [-2.01, -10.32, 21.08], [-2.01, -1.1, 21.23], [-8.04, -6.8, 21.82], [-2.01, -3.43, 22.47], [-8.07, -0.17, 23.67], [-8.03, -9.75, 24.33], [-8.11, -2.97, 25.32], [-2.02, -6.18, 25.1], [-8.17, -12.31, 25.36], [-1.99, -9.06, 26.29], [-1.96, -2.14, 27.0], [-8.04, -5.15, 26.51], [-2.02, -11.57, 27.43], [-8.09, -8.15, 28.19], [-1.62, -4.78, 41.28], [-0.74, -2.36, 39.59], [-1.61, -4.78, 38.0], [-0.73, -2.36, 36.27], [-1.61, -4.77, 34.55], [-0.73, -2.35, 32.8], [-1.68, -4.66, 31.18], [-0.7, -2.28, 29.51], [-4.89, -6.39, 41.28], [-4.0, -3.98, 39.59], [-4.88, -6.39, 38.0], [-4.0, -3.97, 36.27], [-4.88, -6.38, 34.55], [-4.03, -3.91, 32.89], [-4.88, -6.28, 31.14], [-3.91, -3.74, 28.68], [-8.15, -8.0, 41.28], [-7.27, -5.59, 39.59], [-8.15, -8.0, 38.0], [-7.27, -5.58, 36.27], [-8.14, -7.99, 34.55], [-7.24, -5.42, 32.86], [-7.99, -7.92, 31.47], [-7.42, -5.62, 29.28], [-3.38, -9.61, 41.28], [-2.49, -7.2, 39.59], [-3.37, -9.61, 38.0], [-2.49, -7.19, 36.27], [-3.37, -9.6, 34.55], [-2.52, -7.14, 32.84], [-3.36, -9.63, 31.27], [-2.12, -7.1, 29.76], [-6.65, -11.22, 41.28], [-5.76, -8.81, 39.59], [-6.64, -11.22, 38.0], [-5.76, -8.8, 36.27], [-6.64, -11.21, 34.55], [-5.67, -8.82, 32.88], [-6.68, -11.38, 31.36], [-5.99, -9.35, 29.49], [-9.91, -12.83, 41.28], [-9.03, -10.42, 39.59], [-9.91, -12.83, 38.0], [-9.03, -10.41, 36.27], [-9.9, -12.82, 34.55], [-9.03, -10.39, 32.92], [-9.85, -12.79, 31.27], [-8.96, -10.27, 29.71], [-3.13, -1.56, 41.28], [-4.25, -12.03, 39.59], [-3.12, -1.56, 38.0], [-4.25, -12.02, 36.27], [-3.12, -1.55, 34.55], [-4.24, -12.12, 32.84], [-3.26, -1.61, 31.03], [-4.1, -12.02, 29.5], [-6.4, -3.17, 41.28], [-5.51, -0.75, 39.59], [-6.39, -3.17, 38.0], [-5.51, -0.75, 36.27], [-6.39, -3.16, 34.55], [-5.51, -0.87, 32.9], [-6.27, -3.17, 31.0], [-5.76, -0.42, 29.05]], "largest_force_eV_per_A": 0.069}, "notes_on_the_results": {"warnings": ["The Fermi level has reached r²SCAN's own conduction band, whose carriers hold it back, so the barriers are less sure. The edges are read just behind the relaxed atoms.", "A negative barrier's size isn't reliable, since the edges were corrected after the charge had settled, and the k-mesh misses the band's extremum. It means that there is little or no barrier, and that the other is about the gap."]}, "run_times": ["structure search with the learned potential PET-MAD and D3 (144 atoms): 247 s on 16 vCPUs (AMD EPYC).", "r²SCAN+rVV10 potentials and edges of a bulk crystal in our DFT code (10 atoms): 6 s on 16 vCPUs (AMD EPYC).", "HSE06 band edges of a bulk crystal in our DFT code (10 atoms): 19 s on 16 vCPUs (AMD EPYC).", "r²SCAN+rVV10 relaxation of a slab in our DFT code, 5 runs (64 to 144 atoms): 29 to 422 s each on 16 vCPUs (AMD EPYC, Intel Xeon).", "r²SCAN+rVV10 single point of a slab in our DFT code, 5 runs (64 to 144 atoms): 31 to 946 s each on 16 vCPUs (AMD EPYC, Intel Xeon)."]}